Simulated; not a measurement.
{"formula": "Gd7O12", "space_group": "R-3", "property": "phonon spectrum", "method": {"name": "harmonic phonons by finite displacements in r²SCAN", "program": "The DFT code for the forces and phonopy 4.13 for the interpolation, with our own scripts for the force constants and sums", "known_error": "In our tests on crystals that r²SCAN makes magnetic metals, the highest optical frequency at Γ, without any longitudinal shift, was typically 4% from the measured one and at worst 19% (12 crystals), but it gave a stable ferromagnet (hcp Co) a large imaginary mode in two programs."}, "notes": ["The force constants are from frozen waves at 4 distinct wavevectors, on a superlattice that is at least 13 Å across.", "The electrons are smeared by 0.15 eV, which weakens any anomaly that comes from the Fermi surface.", "The sums over the modes are given whether or not the crystal survives to each temperature, and leave out anharmonicity, thermal expansion, the electrons' part and the spins' part.", "The k-points can move a metal's low modes far: in our tests a denser mesh raised one by half in one metal, and made a large imaginary one real in another.", "An instability that the Fermi surface causes between the calculated wavevectors could be missed, as could a weak one to a uniform strain.", "The Debye temperature is that of a Debye spectrum with the same mean frequency, and can lie far from the usual one, which rests on the sound waves.", "The dispersion's lines are in the reciprocal axes of the conventional cell, and run from Γ up to the wave that doubles the primitive cell. A point with * is interpolated, which is least sure for the lowest branches, and can make a real mode imaginary.", "Wavevectors q are in the reciprocal axes of the conventional cell. After ≡ comes the shortest equivalent one.", "The remaining notes are on the crystal's structure and ground state.", "Without a U, r²SCAN can turn an insulating oxide or halide with moments into a metal.", "r²SCAN can choose the wrong magnetic order in a metal."], "caution": "Some of these results are doubtful; see the notes after them.", "structure": {"cell": {"a": 10.128, "c": 9.418}, "sites": [["Gd", "3a", 0, 0, 0], ["Gd", "18f", 0.0475, 0.2581, 0.6507], ["O", "18f", 0.0373, 0.2206, 0.3987], ["O", "18f", 0.0457, 0.2161, 0.8921]], "relaxed_in": "r²SCAN", "starting_structure": "a guess, made by putting other elements into another crystal's structure, and relaxing or resizing it with learned potentials"}, "values": {"has_imaginary_modes": false, "highest_frequency_cm-1": 525, "optical_frequencies_at_gamma_cm-1": [83, 96, 96, 105, 110, 110, 114, 119, 121, 121, 126, 126, 135, 145, 145, 160, 160, 166, 229, 229, 239, 239, 239, 259, 283, 283, 290, 298, 298, 305, 317, 317, 334, 334, 334, 335, 339, 339, 352, 365, 365, 387, 414, 421, 431, 431, 444, 444, 453, 477, 477, 485, 485, 525], "frequencies_at_zone_boundary_cm-1": {"q = (0, 1/2, 1) ≡ (1/2, 1/2, 0)": [41, 64, 70, 72, 83, 88, 93, 97, 100, 111, 114, 124, 126, 127, 133, 133, 139, 142, 147, 152, 157, 214, 227, 239, 243, 255, 257, 268, 271, 282, 283, 286, 288, 296, 300, 324, 326, 336, 339, 342, 351, 359, 374, 377, 384, 386, 399, 403, 421, 429, 444, 450, 453, 467, 486, 490, 519], "q = (1/2, 0, 1/2)": [41, 60, 68, 71, 78, 92, 94, 104, 106, 116, 116, 118, 124, 127, 130, 140, 142, 144, 151, 153, 171, 218, 224, 235, 251, 260, 264, 269, 274, 282, 285, 290, 299, 303, 317, 319, 325, 329, 340, 342, 353, 353, 360, 376, 386, 390, 391, 414, 429, 444, 446, 453, 456, 482, 491, 499, 519], "q = (0, 0, 3/2) ≡ (0, 1, 1/2)": [53, 53, 88, 95, 95, 96, 97, 97, 99, 106, 106, 112, 112, 114, 133, 133, 134, 134, 138, 150, 154, 213, 213, 232, 232, 235, 249, 270, 270, 276, 279, 279, 289, 289, 313, 320, 335, 335, 340, 355, 355, 355, 376, 376, 392, 406, 411, 411, 421, 438, 438, 446, 463, 466, 466, 468, 468]}, "dispersion_cm-1": {"(ζ, 0, 0)": {"ζ = 0": [0, 0, 0, 83, 96, 96, 105, 110, 110, 114, 119, 121, 121, 126, 126, 135, 145, 145, 160, 160, 166, 229, 229, 239, 239, 239, 259, 283, 283, 290, 298, 298, 305, 317, 317, 334, 334, 334, 335, 339, 339, 352, 365, 365, 387, 414, 421, 431, 431, 444, 444, 453, 477, 477, 485, 485, 525], "ζ = 3/4*": [46, 57, 71, 71, 88, 89, 93, 100, 109, 109, 113, 117, 123, 127, 134, 135, 139, 139, 147, 155, 156, 214, 227, 235, 241, 247, 260, 270, 272, 282, 284, 286, 290, 297, 299, 317, 332, 334, 340, 344, 348, 353, 370, 379, 384, 400, 402, 409, 421, 424, 435, 453, 461, 467, 481, 493, 512], "ζ = 3/2": [41, 64, 70, 72, 83, 88, 93, 97, 100, 111, 114, 124, 126, 127, 133, 133, 139, 142, 147, 152, 157, 214, 227, 239, 243, 255, 257, 268, 271, 282, 283, 286, 288, 296, 300, 324, 326, 336, 339, 342, 351, 359, 374, 377, 384, 386, 399, 403, 421, 429, 444, 450, 453, 467, 486, 490, 519]}, "(ζ, ζ, 0)": {"ζ = 0": [0, 0, 0, 83, 96, 96, 105, 110, 110, 114, 119, 121, 121, 126, 126, 135, 145, 145, 160, 160, 166, 229, 229, 239, 239, 239, 259, 283, 283, 290, 298, 298, 305, 317, 317, 334, 334, 334, 335, 339, 339, 352, 365, 365, 387, 414, 421, 431, 431, 444, 444, 453, 477, 477, 485, 485, 525], "ζ = 1/3*": [43, 48, 64, 86, 89, 93, 97, 98, 100, 104, 114, 118, 124, 125, 131, 138, 142, 145, 150, 156, 159, 214, 225, 241, 246, 254, 258, 271, 275, 283, 288, 291, 292, 298, 304, 317, 332, 334, 340, 342, 348, 353, 370, 380, 389, 392, 403, 409, 426, 429, 439, 449, 461, 470, 486, 497, 518], "ζ = 1/2": [41, 64, 70, 72, 83, 88, 93, 97, 100, 111, 114, 124, 126, 127, 133, 133, 139, 142, 147, 152, 157, 214, 227, 239, 243, 255, 257, 268, 271, 282, 283, 286, 288, 296, 300, 324, 326, 336, 339, 342, 351, 359, 374, 377, 384, 386, 399, 403, 421, 429, 444, 450, 453, 467, 486, 490, 519]}, "(0, 0, ζ)": {"ζ = 0": [0, 0, 0, 83, 96, 96, 105, 110, 110, 114, 119, 121, 121, 126, 126, 135, 145, 145, 160, 160, 166, 229, 229, 239, 239, 239, 259, 283, 283, 290, 298, 298, 305, 317, 317, 334, 334, 334, 335, 339, 339, 352, 365, 365, 387, 414, 421, 431, 431, 444, 444, 453, 477, 477, 485, 485, 525], "ζ = 3/4*": [38, 38, 73, 77, 77, 88, 96, 96, 108, 117, 117, 121, 128, 132, 132, 139, 139, 140, 153, 153, 159, 224, 224, 232, 246, 246, 269, 269, 271, 285, 286, 286, 295, 295, 295, 315, 329, 332, 332, 348, 348, 360, 376, 376, 382, 402, 403, 403, 421, 433, 433, 449, 461, 461, 505, 505, 508], "ζ = 3/2": [53, 53, 88, 95, 95, 96, 97, 97, 99, 106, 106, 112, 112, 114, 133, 133, 134, 134, 138, 150, 154, 213, 213, 232, 232, 235, 249, 270, 270, 276, 279, 279, 289, 289, 313, 320, 335, 335, 340, 355, 355, 355, 376, 376, 392, 406, 411, 411, 421, 438, 438, 446, 463, 466, 466, 468, 468]}}, "density_of_states": {"bin_width_cm-1": 40, "percent_of_modes": [1, 6, 14, 15, 1, 5, 9, 11, 11, 7, 7, 7, 5, 0]}, "mean_frequency_cm-1": 262, "mean_frequency_by_element_cm-1": {"Gd": 123, "O": 343}, "debye_temperature_of_the_mean_frequency_K": 503, "widest_gap_cm-1": 38, "branch_groups": [{"branches": 21, "range_cm-1": [0, 171], "kinetic_energy_percent": {"Gd": 93}}, {"branches": 36, "range_cm-1": [209, 525], "kinetic_energy_percent": {"O": 96}}], "zero_point_energy_meV_per_atom": 48.8, "vibrational_free_energy_meV_per_atom": {"50 K": 48, "100 K": 46, "200 K": 33, "298 K": 11, "600 K": -96, "1000 K": -295}, "vibrational_entropy_J_per_K_mol_atoms": {"50 K": 2.3, "100 K": 7.4, "200 K": 17.4, "298 K": 25.4, "600 K": 41.4, "1000 K": 53.8}, "isochoric_heat_capacity_J_per_K_mol_atoms": {"50 K": 4.6, "100 K": 10.6, "200 K": 18.2, "298 K": 21.4, "600 K": 23.9, "1000 K": 24.6}, "isochoric_specific_heat_at_298_K_J_per_g_K": 0.314, "mean_on_site_force_constant_N_per_m": {"Gd": 170, "O": 120}, "rms_displacement_along_one_axis_at_298_K_Å": {"Gd": 0.087, "O": 0.101}, "rms_displacement_along_one_axis_at_0_K_Å": {"Gd": 0.033, "O": 0.06}, "rms_displacement_by_axis_at_298_K_Å": {"Gd": {"c": 0.081, "perpendicular to c": 0.089}, "O": {"c": 0.091, "perpendicular to c": 0.105}}}, "ground_state": {"method": "r²SCAN", "program": "dft", "energy_above_hull_meV_per_atom": 99, "magnetic_order": "ferromagnetic"}, "notes_on_the_results": {"notes": ["The zone's boundary is listed only where a wave doubles the cell. The softest mode there has 86% of its kinetic energy on Gd and 14% on O. O moves furthest.", "It's calculated as a metal, without LO–TO splitting, so if the real crystal has a gap, the top of each band of modes may be too low.", "The forces are those of its calculated ferromagnetic order at 0 K."]}, "run_times": {"this_property": ["r²SCAN single point, 91 runs (spin-polarised): from 29 s (19 atoms, 160 k-points) to 4.5 min (38 atoms, 80 k-points) on 16 vCPUs, summing to 3.1 h.", "phonopy, phonon spectrum and thermal properties from given force constants (19 atoms): 2 s on 4 vCPUs (AMD EPYC).", "phonopy, phonon density of states from given force constants (19 atoms): 2 s on 4 vCPUs (AMD EPYC).", "phonopy, phonon dispersion from given force constants (19 atoms): 2 s on 4 vCPUs (AMD EPYC).", "Together these used 50 vCPU-hours."]}}